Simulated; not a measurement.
{"material": "R-3m PtCoO₂(0001) on Fm-3m NaH(100)", "family": "metals on semiconductors and insulators", "design": {"substrate": "NaH", "film": "PtCoO2", "fit": 1}, "method": "One abrupt interface between two stoichiometric slabs in vacuum, at 0 K, with the film strained to the substrate. Indices are on the axes of each space group's standard setting. Each crystal was relaxed beforehand in r²SCAN+rVV10 in VASP. The learned potential PET-MAD ranked its faces and endings, and with D3 chose the arrangement, and but for magnetic metals and some other magnets set the film's thinning and inner displacements and each slab's far face, which DFT holds as they are. r²SCAN+rVV10 in our DFT code (PAW, 480 eV, dipole correction) relaxed up to 6 Å on each side of the interface, and the same atoms of each slab alone, for up to three pairs of endings. The values are those of the pair with the highest work of separation less the cost of its two cuts, which is the potential's less what the bare slabs gain in DFT. Band edges are those of the unstrained bulk crystals in HSE06, plus any spin–orbit shift from r²SCAN in VASP, lined up by the atoms' potentials in each slab's middle, and followed to the interface along any field there.", "check_against_measurements": {"summary": "The barriers were compared with published measurements on 249 pairs, whatever face was measured and with a pair's two barriers related by its measured gap, and were 0.45 eV off for electrons and 0.53 for holes (root mean square), with the largest misses on wide gaps. Their differences between two substrates under one metal beat predicting none, though for electrons only narrowly without the gaps of over 5 eV, but those between two metals on one substrate didn't: they were 0.44 eV off against 0.38, though 70% of those measured at 0.2 eV or more had the right sign. The works were compared with those of 62 pairs, mostly from liquid drops on ceramics or glass and then raised by 28% (the median by which the solid metals' calculated surface energies exceed their liquids' measured surface tensions), and were 0.76 J/m² too high on average, most of all on nitrides, SiC and diamond, and their differences were worse than predicting none (1.04 against 0.54 J/m²). The dipole is unchecked. Where two metals' barriers were calculated to differ by 0.65 eV or more, the measured difference was typically a third of that, so a ranking of metals is the calculation's, and may not hold in real contacts. The 25 electron barriers that were calculated at 0.6 eV or less, with 1.5 eV or more for holes, were 0.5 eV too low on average. About a fifth of the library was added after this comparison: most of its magnets, ordered alloys and semimetals, every crystal of over 24 atoms, and those with Pr, Nd or a noble gas. Eleven electron barriers with those metals, seven of them Cr's, were then 0.77 eV off, or 0.43 without Cr on BN, which was 2.2 eV too low. Three more were stopped unfinished.", "properties": {"electron barrier": {"bar": "missed, with an error in a change of substrate of 0.63 eV, against a bar of 0.40 and 1.31 for predicting no change", "least_change_taken_as_resolved": "0.65 eV"}, "hole barrier": {"bar": "missed, with an error in a change of substrate of 0.80 eV, against a bar of 0.40 and 1.71 for predicting no change", "least_change_taken_as_resolved": "0.8 eV"}}, "failed": {"a barrier's change between two metals on one substrate": "an error of 0.44 eV, against a bar of 0.40 and 0.38 for predicting no change", "work of separation": "an error in a change of 1.04 J/m², against a bar of 0.45 and 0.54 for predicting no change"}}, "known_limit": "Against measurements of liquid metals on crystals with a gap, this method's works of separation did worse than predicting no change. They are those of ideal, clean faces, and can be many times the measured ones, above all on diamond, SiC and nitrides. Our DFT code often warns that a k-mesh, which is shifted off Γ, lacks the crystal's symmetry. For 107 bulk crystals with that warning, the HSE06 gaps were within 0.1 eV of VASP's. Its effect on the slabs is untested.", "warnings": ["Nothing tests how far the two crystals would react in time, or whether this interface could be grown. Other faces, endings or oxygen contents can give very different values."], "caution": "Some of these results are doubtful; see the notes after them.", "substrate": {"formula": "NaH", "space_group": "Fm-3m", "lattice_lengths_A": [4.759, 4.759, 4.759], "face": "(100)", "cells_in_the_ending": 1, "outer_planes_before_relaxing": "NaH, NaH at 2.4 Å", "on_the_relaxed_bare_face": "each element's outermost atom lies at a depth of 0.0 Å for H and 0.0 Å for Na", "hse06_gap_eV": 4.9, "r2scan_rvv10_gap_without_spin_orbit_coupling_eV": 4.4, "spin_orbit_coupling_included": false, "bare_ionisation_energy_eV": 5.01, "bare_electron_affinity_eV": 0.11}, "film": {"formula": "PtCoO2", "space_group": "R-3m", "lattice_lengths_A": [2.815, 2.815, 17.819], "face": "(0001)", "cells_in_the_ending": 1, "outer_planes_before_relaxing": "Pt, O at 2.0 Å, Co at 3.0 Å", "on_the_relaxed_bare_face": "each element's outermost atom lies at a depth of 0.0 Å for Pt, 2.0 Å for O and 3.0 Å for Co", "note": "The lattice lengths are the unstrained crystal's, and the bare levels the strained film's.", "bare_work_function_eV": 5.28}, "fit": "5 cells of PtCoO₂(0001) on 3 of NaH(100), with [10-10] along [001], in 34.0 Å² and 88 atoms; the film is strained by +1.4% and −2.4% in the plane and +0.4% along its normal", "values": {"electron_barrier_eV": 0.53, "hole_barrier_eV": 4.37, "work_of_separation_J_per_m2": 2.7, "shortest_distance_across_A": 1.57, "interface_dipole_eV": 4.64}, "standard_errors": {}, "definitions": {"electron_barrier_eV": "The substrate's conduction edge less the Fermi level.", "hole_barrier_eV": "The Fermi level less the substrate's valence edge.", "work_of_separation_J_per_m2": "The energy to part the interface into two relaxed slabs, with the film still strained.", "shortest_distance_across_A": "The shortest distance between an atom of the substrate and one of the film.", "interface_dipole_eV": "How far joining raises the film's levels against the substrate's, from where a common vacuum level puts them."}, "search": ["the learned potential PET-MAD, with D3's dispersion, relaxed 32 placings of 2 pairs of endings, and has a work of separation of 2.90 J/m² for this one", "NaH ends, before relaxing and in one cell of its face, in NaH, NaH at 2.4 Å", "PtCoO₂ ends, before relaxing and in one cell of its face, in Pt, O at 2.0 Å, Co at 3.0 Å"], "other_endings": [], "bonding": "shortest distance across 1.57 Å (Pt–H, the film's atom first); contacts within 1.17 times their covalent radii and 0.7 Å of both atoms' shortest: Pt–H 8.8 per nm² at 1.57–1.62 Å, Pt–Na 5.9 per nm² at 2.62 Å", "structure": {"cell_A": [[3.365, 3.365, 0.0], [-6.73, 3.365, 0.0], [0.0, 0.0, 43.2]], "symbols": "Na H Na H Na H Na H Na H Na H Na H Na H Na H Na H Na H Na H Na H Na H Na H Na H Na H Na H Na H Na H Na H Na H Na H Na H O Co O Pt O Co O Pt O Co O Pt O Co O Pt O Co O Pt O Co O Pt O Co O Pt O Co O Pt O Co O Pt O Co O Pt", "substrate_atoms": 48, "positions_from_the_learned_potential_A": [[-1.68, 5.05, 7.1], [-3.37, 3.37, 7.08], [-3.36, 3.37, 9.47], [-1.68, 5.05, 9.48], [-1.68, 5.05, 11.85], [-3.37, 6.73, 11.85], [-3.37, 3.37, 14.23], [-1.68, 5.05, 14.23], [-1.68, 5.05, 16.61], [-0.0, 3.37, 16.61], [-3.37, 3.37, 18.99], [-1.68, 5.05, 18.99], [-1.68, 5.04, 21.24], [-3.37, 3.36, 21.54], [-3.38, 3.34, 23.86], [-1.91, 4.82, 24.53], [-5.05, 5.05, 7.1], [-0.0, 0.0, 7.08], [-6.72, 3.37, 9.47], [1.69, 1.69, 9.48], [1.68, 1.68, 11.85], [0.0, 3.37, 11.85], [0.0, 0.0, 14.23], [1.68, 1.68, 14.23], [1.68, 1.68, 16.61], [-3.37, 3.37, 16.61], [0.0, 0.0, 18.99], [-5.05, 5.05, 18.99], [1.68, 1.68, 21.26], [-6.72, 3.36, 21.5], [-6.62, 3.34, 23.83], [-4.94, 4.4, 24.66], [-1.68, 1.68, 7.1], [-0.0, 3.37, 7.08], [0.01, 3.37, 9.47], [-1.68, 1.69, 9.48], [-1.68, 1.68, 11.85], [-3.37, 3.37, 11.85], [-0.0, 3.37, 14.23], [-1.68, 1.68, 14.23], [-1.68, 1.68, 16.61], [-3.37, 6.73, 16.61], [-0.0, 3.37, 18.99], [-1.68, 1.68, 18.99], [-1.68, 1.68, 21.26], [-0.01, 3.38, 21.5], [-0.03, 3.47, 23.84], [-2.33, 1.78, 24.66], [-1.63, 3.09, 36.12], [-0.07, 2.64, 35.24], [1.49, 2.18, 34.23], [1.49, 2.17, 32.26], [1.5, 2.17, 30.27], [-1.67, 3.06, 29.29], [-0.1, 2.6, 28.4], [-0.08, 2.54, 26.29], [-3.65, 5.11, 36.12], [-2.09, 4.66, 35.24], [-0.53, 4.2, 34.23], [-0.53, 4.19, 32.26], [-0.54, 4.2, 30.26], [-3.68, 5.07, 29.29], [-2.13, 4.62, 28.27], [-2.05, 4.69, 26.14], [-4.32, 2.42, 36.12], [-2.76, 1.96, 35.24], [-1.2, 1.5, 34.23], [-1.2, 1.5, 32.26], [-1.2, 1.52, 30.27], [-4.36, 2.38, 29.27], [-2.8, 1.92, 28.3], [-2.68, 1.88, 26.2], [1.06, 3.77, 36.12], [2.63, 3.31, 35.24], [-2.55, 6.21, 34.23], [-2.55, 6.21, 32.26], [-2.54, 6.2, 30.26], [1.03, 3.74, 29.31], [2.59, 3.27, 28.4], [2.54, 3.29, 26.29], [0.39, 1.07, 36.12], [-4.78, 3.98, 35.24], [-3.22, 3.52, 34.23], [-3.22, 3.52, 32.26], [-3.23, 3.52, 30.25], [0.36, 1.04, 29.31], [-4.82, 3.94, 28.3], [-4.85, 4.06, 26.2]], "relaxed_positions_A": [[-1.68, 5.05, 7.1], [-3.37, 3.37, 7.08], [-3.36, 3.37, 9.47], [-1.68, 5.05, 9.48], [-1.68, 5.05, 11.85], [-3.37, 6.73, 11.85], [-3.37, 3.37, 14.23], [-1.68, 5.05, 14.23], [-1.68, 5.05, 16.61], [0.0, 3.37, 16.61], [-3.37, 3.37, 18.99], [-1.68, 5.05, 18.99], [-1.68, 5.05, 21.3], [-3.37, 3.36, 21.51], [-3.35, 3.38, 23.93], [-1.9, 4.81, 24.61], [-5.05, 5.05, 7.1], [-0.0, 0.0, 7.08], [-6.72, 3.37, 9.47], [1.69, 1.69, 9.48], [1.68, 1.68, 11.85], [0.0, 3.37, 11.85], [0.0, 0.0, 14.23], [1.68, 1.68, 14.23], [1.68, 1.68, 16.61], [-3.37, 3.37, 16.61], [0.0, 0.0, 18.99], [-5.05, 5.05, 18.99], [1.67, 1.74, 21.38], [-6.67, 3.36, 21.32], [-6.59, 3.36, 23.89], [-4.94, 4.33, 24.73], [-1.68, 1.68, 7.1], [-0.0, 3.37, 7.08], [0.01, 3.37, 9.47], [-1.68, 1.69, 9.48], [-1.68, 1.68, 11.85], [-3.37, 3.37, 11.85], [0.0, 3.37, 14.23], [-1.68, 1.68, 14.23], [-1.68, 1.68, 16.61], [-3.37, 6.73, 16.61], [0.0, 3.37, 18.99], [-1.68, 1.68, 18.99], [-1.63, 1.68, 21.38], [-0.02, 3.44, 21.33], [-0.0, 3.52, 23.89], [-2.35, 1.8, 24.73], [-1.64, 3.07, 36.16], [-0.08, 2.62, 35.28], [1.48, 2.16, 34.28], [1.47, 2.15, 32.31], [1.48, 2.16, 30.31], [-1.68, 3.04, 29.33], [-0.13, 2.58, 28.41], [-0.1, 2.49, 26.29], [-3.66, 5.09, 36.16], [-2.1, 4.64, 35.28], [-0.54, 4.18, 34.28], [-0.55, 4.17, 32.31], [-0.56, 4.18, 30.31], [-3.7, 5.05, 29.33], [-2.14, 4.59, 28.32], [-2.07, 4.65, 26.21], [-4.34, 2.4, 36.16], [-2.77, 1.94, 35.28], [-1.22, 1.48, 34.28], [-1.22, 1.48, 32.31], [-1.22, 1.49, 30.31], [-4.38, 2.36, 29.32], [-2.82, 1.9, 28.35], [-2.72, 1.89, 26.26], [1.05, 3.75, 36.16], [2.61, 3.29, 35.28], [-2.56, 6.19, 34.28], [-2.57, 6.19, 32.31], [-2.56, 6.18, 30.3], [1.01, 3.72, 29.34], [2.57, 3.25, 28.41], [2.48, 3.25, 26.3], [0.37, 1.05, 36.16], [-4.79, 3.96, 35.28], [-3.24, 3.5, 34.28], [-3.24, 3.5, 32.31], [-3.24, 3.49, 30.3], [0.34, 1.02, 29.35], [-4.84, 3.92, 28.36], [-4.85, 3.99, 26.26]], "largest_force_eV_per_A": 0.056}, "notes_on_the_results": {"warnings": ["The joined cell has rearranged, moving an atom of H in NaH by 1.2 Å, and another search could end elsewhere."]}, "run_times": ["structure search with the learned potential PET-MAD and D3 (88 atoms): 186 s on 16 vCPUs (AMD EPYC).", "r²SCAN+rVV10 potentials and edges of a bulk crystal in our DFT code (2 atoms): 5 s on 16 vCPUs (AMD EPYC).", "HSE06 band edges of a bulk crystal in our DFT code (2 atoms): 4 s on 16 vCPUs (AMD EPYC).", "r²SCAN+rVV10 relaxation of a slab in our DFT code (88 atoms): 221 s on 16 vCPUs (AMD EPYC).", "r²SCAN+rVV10 single point of a slab in our DFT code, 3 runs (40 to 88 atoms): 27 to 276 s each on 16 vCPUs (AMD EPYC, Intel Xeon).", "r²SCAN+rVV10 relaxation of a slab in our DFT code, 2 runs (40 to 48 atoms): 25 to 165 s each on 16 vCPUs (AMD EPYC, Intel Xeon)."]}